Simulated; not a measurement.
{"series": "Adsorption of H2S and the thiols, RSH, on β-Si₃N₄(0001) with 6.0 NH₂ and 6.0 NH per nm², beyond DFT", "what_changes": "the group R", "about": "These values are gathered from the members' own records, and the series may have further members that aren't given here. A pair of members is compared in the methods that have both. The methods disagree on it if two put it in opposite orders, each by more than any stated margin, and it's otherwise too close to tell if one is within that margin. Signs are counted likewise. A percentage is null where the mean size is within the margin. Agreement between methods doesn't show that they're right.", "quantities": [{"quantity": "adsorption energy, in eV", "methods_and_checks": ["Plane-wave PAW DFT, with one adsorbate in a periodic slab's cell. A learned potential proposed the poses, r²SCAN+rVV10 relaxed the best, and the other functionals took its lowest structure, which they relaxed again on metals and left as it was elsewhere, so another form may be lower in them. Each value is for the lowest structure found in which the adsorbate stays whole, counted from the clean slab and the free adsorbate, and is negative for binding. A member that reacted in every start, or in effect in its lowest structure, is missing. Reactions weren't searched for and no barrier was calculated, so a member with no remark on a lower product may be only metastable too. Members can also differ in their cell, as each one's coverage shows, and unlike surfaces in their slab's thickness and in how fully they're ended. The methods beyond DFT are single points on r²SCAN+rVV10's structures. The RPA takes the whole slab and PBEsol's orbitals, and rSE adds renormalised single excitations. A CCSD(T)-corrected value is RPA+rSE's on the slab, or failing that r²SCAN+rVV10's, plus CCSD(T)'s difference from it on a capped cluster."], "members": [{"member": "H2S", "note": "0.7 per nm²; hydrogen-bonded; in r²SCAN+rVV10 its class is unchecked against measurements; in CCSD(T) its class is unchecked against measurements", "CCSD(T)-corrected": -0.25, "RPA+rSE": -0.26, "RPA": -0.18, "r²SCAN+rVV10": -0.32, "rev-vdW-DF2": -0.28, "RPBE-D3": -0.33, "HSE06-D3": -0.36, "ωB97M-V": -0.28}, {"member": "EtSH", "note": "0.7 per nm²; no bond to the surface; in r²SCAN+rVV10 its class is unchecked against measurements; in CCSD(T) its class is unchecked against measurements", "CCSD(T)-corrected": -0.37, "RPA+rSE": -0.39, "RPA": -0.3, "r²SCAN+rVV10": -0.43, "rev-vdW-DF2": -0.38, "RPBE-D3": -0.43, "HSE06-D3": -0.46, "ωB97M-V": -0.45}], "agreement": {"margin": 0.05, "all methods": {"on_each_member's_sign": {"agree": 2, "disagree": 0}, "on_each_pair's_order": {"agree": 1, "disagree": 0}}, "RPA+rSE against CCSD(T)-corrected": {"on_each_member's_sign": {"agree": 2, "disagree": 0}, "on_each_pair's_order": {"agree": 1, "disagree": 0}, "mean_difference": -0.015, "mean_absolute_difference_as_percent_of_the_mean_size": 4.8, "mean_absolute_difference_in_changes_between_members_as_percent_of_their_mean_size": 8.3}, "RPA against CCSD(T)-corrected": {"on_each_member's_sign": {"agree": 2, "disagree": 0}, "on_each_pair's_order": {"agree": 1, "disagree": 0}, "mean_difference": 0.07, "mean_absolute_difference_as_percent_of_the_mean_size": 22.6, "mean_absolute_difference_in_changes_between_members_as_percent_of_their_mean_size": 0.0}, "r²SCAN+rVV10 against CCSD(T)-corrected": {"on_each_member's_sign": {"agree": 2, "disagree": 0}, "on_each_pair's_order": {"agree": 1, "disagree": 0}, "mean_difference": -0.065, "mean_absolute_difference_as_percent_of_the_mean_size": 21.0, "mean_absolute_difference_in_changes_between_members_as_percent_of_their_mean_size": 8.3}, "rev-vdW-DF2 against CCSD(T)-corrected": {"on_each_member's_sign": {"agree": 2, "disagree": 0}, "on_each_pair's_order": {"agree": 1, "disagree": 0}, "mean_difference": -0.02, "mean_absolute_difference_as_percent_of_the_mean_size": 6.5, "mean_absolute_difference_in_changes_between_members_as_percent_of_their_mean_size": 16.7}, "RPBE-D3 against CCSD(T)-corrected": {"on_each_member's_sign": {"agree": 2, "disagree": 0}, "on_each_pair's_order": {"agree": 1, "disagree": 0}, "mean_difference": -0.07, "mean_absolute_difference_as_percent_of_the_mean_size": 22.6, "mean_absolute_difference_in_changes_between_members_as_percent_of_their_mean_size": 16.7}, "HSE06-D3 against CCSD(T)-corrected": {"on_each_member's_sign": {"agree": 2, "disagree": 0}, "on_each_pair's_order": {"agree": 1, "disagree": 0}, "mean_difference": -0.1, "mean_absolute_difference_as_percent_of_the_mean_size": 32.3, "mean_absolute_difference_in_changes_between_members_as_percent_of_their_mean_size": 16.7}, "ωB97M-V against CCSD(T)-corrected": {"on_each_member's_sign": {"agree": 2, "disagree": 0}, "on_each_pair's_order": {"agree": 1, "disagree": 0}, "mean_difference": -0.055, "mean_absolute_difference_as_percent_of_the_mean_size": 17.7, "mean_absolute_difference_in_changes_between_members_as_percent_of_their_mean_size": 41.7}}}]}